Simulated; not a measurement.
{"formula": "La4NiCu3", "space_group": "Pm", "property": "Bader charges", "method": {"name": "r²SCAN, with Bader's analysis of the density", "program": "our DFT code", "known_error": "In our tests on over 100 crystals, our DFT code's and VASP's mean charges of an element differed by 0.01 e in the median, and by about 0.3 e at most, in perchlorates, where our DFT code's match a calculation with all the electrons."}, "notes": ["A Bader charge is not an oxidation state: in a salt it's usually smaller, and in an alloy it also counts how the atoms share the space.", "Our own script averages the atoms' charges, and gives any maximum of the density on a bond between two like atoms of a non-metal or metalloid to those atoms.", "Electrons between the atoms, as in an electride, count as an atom's unless the density has a maximum there."], "values": {"mean_charges_e": {"La": 1.1, "Ni": -1.22, "Cu": -1.06}, "mean_basin_volumes_Å3": {"La": 25.7, "Ni": 22.6, "Cu": 22.6}}, "structure": {"cell": {"a": 5.608, "b": 4.573, "c": 7.531, "beta": 90.38}, "sites": [["La", "1a", 0, 0, 0], ["La", "1a", 0.2995, 0, 0.4857], ["La", "1b", 0.502, 0.5, 0.8588], ["La", "1b", 0.7839, 0.5, 0.3474], ["Ni", "1a", 0.4986, 0, 0.136], ["Cu", "1a", 0.8018, 0, 0.636], ["Cu", "1b", 0.2868, 0.5, 0.2067], ["Cu", "1b", 0.9997, 0.5, 0.7076]], "relaxed_in": "r²SCAN", "starting_structure": "a guess, made by putting other elements into another crystal's structure, and relaxing or resizing it with learned potentials"}, "ground_state": {"method": "r²SCAN", "program": "our DFT code", "energy_above_hull_meV_per_atom": 8, "magnetic_order": "none"}, "run_times": {"this_property": ["Our DFT code, r²SCAN single point with Bader charges (8 atoms, 480 k-points): 41 s on 16 vCPUs (AMD EPYC)."]}}